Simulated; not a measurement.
{"formula": "EuScAs", "space_group": "I4/mmm", "property": "orbital make-up of the electronic states", "method": {"name": "r²SCAN, with Löwdin's projections of the states", "program": "our DFT code", "known_error": "In our tests on 61 crystals, our DFT code and VASP agreed within 0.05 eV on a centre and 1 point on a share nine times in ten, but another choice of orbitals often changes a share by 10 to 60% of itself, and typically moves a centre by 0.1 eV, or by 0.3 for an early metal's d and 0.7 for a metal's p."}, "notes": ["Our DFT code projects the states on free atoms' orbitals, made orthogonal by Löwdin's method, and our own script averages over energy, so counts and shares are approximate.", "A shell's centre is the mean energy of the middle 80% of its filled states, over all its element's atoms, and its marks are the means around their 10% and 90% points. Its count includes its share of the bonds, so a formally empty shell has one too.", "Energies are from the Fermi level, and states are counted down to −12 eV, or −17 for Eu 5d, Sc 3d, As 4s and As 4p. A shell may have gaps between its marks, so its centre is a mean and needn't be a level. Weight in a distant band can pull a mark far out, and the centre too.", "Densities of states are of both spins, and are converged to about 5%, except beside narrow peaks and in dips. Those at the Fermi level are averaged over about 0.1 eV, so beside a steep edge they take in its tail.", "The rest of the states lies in shells that aren't named, such as most elements' outer s, or in no orbital, as between the atoms. Most metals' empty p shells aren't projected on, so their neighbours' counts and shares take in part of that weight.", "The d shells of Eu and Sc are wide enough to take in part of the neighbours' states, so their weight in the filled states and at the Fermi level can be too high.", "These states are calculated without spin–orbit coupling, which would split Eu 4f.", "The remaining notes are on the crystal's structure and ground state.", "r²SCAN can make the volume of a compound of divalent Eu 5% too small.", "r²SCAN can give a metal moments that are too large, or that the real one lacks, and can choose the wrong order."], "caution": "The crystal's structure or ground state is in some doubt; see the notes after the results.", "structure": {"cell": {"a": 4.316, "c": 15.817}, "sites": [["Eu", "4e", 0, 0, 0.1785], ["Sc", "4c", 0, 0.5, 0], ["As", "4e", 0, 0, 0.3801]], "relaxed_in": "r²SCAN", "starting_structure": "a guess, made by putting other elements into another crystal's structure, and relaxing or resizing it with learned potentials"}, "values": {"filled_shells": {"Eu 5d": {"electrons_per_atom": 1.7, "centre_eV": null, "lower_mark_eV": null, "upper_mark_eV": -0.3}, "Eu 4f": {"electrons_per_atom": 6.8, "centre_eV": -0.43, "lower_mark_eV": -0.6, "upper_mark_eV": -0.3}, "Sc 3d": {"electrons_per_atom": 1.8, "centre_eV": -1.68, "lower_mark_eV": -5.1, "upper_mark_eV": -0.2}, "As 4s": {"electrons_per_atom": 1.5, "centre_eV": -11.06, "lower_mark_eV": -11.4, "upper_mark_eV": -10.3}, "As 4p": {"electrons_per_atom": 3.9, "centre_eV": -3.06, "lower_mark_eV": -4.2, "upper_mark_eV": -2.1}}, "states_at_the_fermi_level_per_eV_per_atom": 0.55, "mean_states_per_eV_per_atom_in_ranges_from_the_fermi_level": {"−1.5 to 0 eV": 1.96, "−0.3 to 0 eV": 1.22, "0 to 0.3 eV": 0.52, "0 to 1.5 eV": 0.76}, "shares_at_the_fermi_level_percent": {"Sc 3d": 36, "Eu 5d": 29, "Eu 4f": 24, "As 4p": 3, "the rest": 7}, "states_at_the_fermi_level_per_eV_per_atom_of_its_element": {"Eu 5d": 0.48, "Eu 4f": 0.39, "Sc 3d": 0.59, "As 4s": 0.004, "As 4p": 0.054}}, "ground_state": {"method": "r²SCAN", "program": "our DFT code", "energy_above_hull_meV_per_atom": 0, "magnetic_order": "ferromagnetic"}, "notes_on_the_results": {"notes": ["Part of Eu 5d lies far down, among the s bands, which pull its lower mark down to −8.6 eV, and can pull its centre too, which comes out at −2.42 eV, so neither is given as a value.", "Within 1.5 eV of the Fermi level the density of states, per eV and atom and averaged over about 0.1 eV, is highest (7.71) at −0.40 eV. It stays above half of that from −0.58 to −0.28 eV. Within 1.5 eV of the Fermi level it is lowest (0.26) at the lower end of that range.", "The remaining notes are on the crystal's structure and ground state.", "r²SCAN puts europium's filled 4f states too high, which often closes a gap, and then makes its magnetic order unreliable. In that functional the crystal's electrons nearly fill whole bands, so the real one may well be a semiconductor."]}, "run_times": {"this_property": ["Our DFT code, r²SCAN single point with density of states (6 atoms, 9×9×9 k-mesh, 16×16×16 k-mesh for the density of states, spin-polarised): 67 s on 16 vCPUs (Intel Xeon)."]}}